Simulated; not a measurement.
{"material": "Pmn2₁ Cu₃PSe₄(110) on F-43m InSb(100)", "family": "junctions of semiconductors and insulators", "design": {"substrate": "InSb", "film": "Cu3PSe4", "fit": 1}, "method": "One abrupt interface between two stoichiometric slabs in vacuum, at 0 K, with the film strained to the substrate. Indices are on the axes of each space group's standard setting. Each crystal was relaxed beforehand in r²SCAN+rVV10 in VASP. The learned potential PET-MAD ranked its faces and endings, and with D3 chose the arrangement, and but for magnetic metals and some other magnets set the film's thinning and inner displacements and each slab's far face, which DFT holds as they are. r²SCAN+rVV10 in our DFT code (PAW, 480 eV, dipole correction) relaxed up to 6 Å on each side of the interface, and the same atoms of each slab alone, for up to three pairs of endings. The values are those of the pair with the highest work of separation less the cost of its two cuts, which is the potential's less what the bare slabs gain in DFT. Band edges are those of the unstrained bulk crystals in HSE06, plus any spin–orbit shift from r²SCAN in VASP, lined up by the atoms' potentials in each slab's middle, and followed to the interface along any field there.", "check_against_measurements": {"summary": "The valence offsets were compared with published measurements on 103 pairs, whatever face was measured, and the conduction offsets on 40, many of them derived from measured gaps. They were 0.91 and 0.93 eV off (root mean square). Half of the valence offsets were within 0.38 eV, but 19 missed by over 1 eV, and the worst by 3.9 eV. Sorted afterwards, those with a face that is said to be made neutral by a partly filled plane, or with a warning of a field, did no better than predicting no change, and those with a gap of over 6 eV were about 1.2 eV off. The work and the dipole are unchecked. About a fifth of the library was added after this comparison: most of its magnets, ordered alloys and semimetals, every crystal of over 24 atoms, and those with Pr, Nd or a noble gas.", "properties": {"valence offset": {"bar": "missed, with a mean error in a change of 0.92 eV, against a bar of 0.35 and 1.76 for predicting no change", "least_change_taken_as_resolved": "0.95 eV"}, "conduction offset": {"bar": "missed, with a mean error in a change of 0.70 eV, against a bar of 0.35 and 1.42 for predicting no change", "least_change_taken_as_resolved": "0.95 eV"}}}, "known_limit": "Our DFT code often warns that a k-mesh, which is shifted off Γ, lacks the crystal's symmetry. For 107 bulk crystals with that warning, the HSE06 gaps were within 0.1 eV of VASP's. Its effect on the slabs is untested.", "warnings": ["Nothing tests how far the two crystals would react in time, or whether this interface could be grown. Other faces, endings or oxygen contents can give very different values."], "caution": "Some of these results are doubtful; see the notes after them.", "substrate": {"formula": "InSb", "space_group": "F-43m", "lattice_lengths_A": [6.528, 6.528, 6.528], "face": "(100)", "cells_in_the_ending": 2, "outer_planes_before_relaxing": "In, Sb₂ at 1.6 Å", "on_the_relaxed_bare_face": "each element's outermost atom lies at a depth of 0.0 Å for In and 0.1 Å for Sb", "hse06_gap_eV": 0.09, "r2scan_rvv10_gap_without_spin_orbit_coupling_eV": 0.09, "spin_orbit_coupling_included": true, "bare_ionisation_energy_eV": 4.38, "bare_electron_affinity_eV": 4.29}, "film": {"formula": "Cu3PSe4", "space_group": "Pmn2_1", "lattice_lengths_A": [7.638, 6.639, 6.357], "face": "(110)", "cells_in_the_ending": 1, "outer_planes_before_relaxing": "CuSe, CuSe at 0.4 Å, CuSe at 1.2 Å, PSe at 1.7 Å", "on_the_relaxed_bare_face": "each element's outermost atom lies at a depth of 0.0 Å for Se, 0.8 Å for Cu and 1.6 Å for P", "note": "The lattice lengths are the unstrained crystal's, and the bare levels the strained film's.", "hse06_gap_eV": 1.07, "r2scan_rvv10_gap_without_spin_orbit_coupling_eV": 0.37, "spin_orbit_coupling_included": true, "bare_ionisation_energy_eV": 5.14, "bare_electron_affinity_eV": 4.07}, "fit": "2 cells of Cu₃PSe₄(110) on 6 of InSb(100), with [001] along [001], in 127.8 Å² and 244 atoms; the film is strained by +2.7% and −3.2% in the plane and +0.6% along its normal", "values": {"valence_offset_eV": -0.65, "conduction_offset_eV": 0.34, "work_of_separation_J_per_m2": 0.35, "shortest_distance_across_A": 2.56, "interface_dipole_eV": 0.12, "alignment": "straddling (type I), with the lower conduction edge in InSb and the higher valence edge in InSb"}, "standard_errors": {}, "definitions": {"valence_offset_eV": "The film's valence edge less the substrate's.", "conduction_offset_eV": "The film's conduction edge less the substrate's.", "work_of_separation_J_per_m2": "The energy to part the interface into two relaxed slabs, with the film still strained.", "shortest_distance_across_A": "The shortest distance between an atom of the substrate and one of the film.", "interface_dipole_eV": "How far joining raises the film's levels against the substrate's, from where a common vacuum level puts them."}, "search": ["the learned potential PET-MAD, with D3's dispersion, relaxed 32 placings of 2 pairs of endings, and has a work of separation of 0.38 J/m² for this one", "InSb(100) is made neutral by a partly filled outer plane, and ends, before relaxing and in 2 cells of its face, in In, Sb₂ at 1.6 Å", "Cu₃PSe₄ ends, before relaxing and in one cell of its face, in CuSe, CuSe at 0.4 Å, CuSe at 1.2 Å, PSe at 1.7 Å"], "other_endings": ["in the same DFT with InSb ending in Sb, In₂ at 1.6 Å, which ranks 0.06 J/m² behind: valence offset −0.43 eV, conduction offset +0.55 eV, dipole +0.04 eV and work of separation 0.52 J/m², with a bare ionisation energy of 4.66 eV for InSb and Cu–In nearest across (its joined cell's furthest atom, of Sb, moved 2.32 Å; less sure, for charge in r²SCAN's own bands, a rearranged joined cell and a rearranged bare slab)"], "bonding": "shortest distance across 2.56 Å (Cu–Sb, the film's atom first); contacts within 1.17 times their covalent radii and 0.7 Å of both atoms' shortest: Cu–Sb 2.3 per nm² at 2.56–2.71 Å, Cu–In 1.6 per nm² at 2.78–3.08 Å, Se–In 1.6 per nm² at 2.81–3.02 Å", "structure": {"cell_A": [[4.616, 4.616, 0.0], [-13.847, 13.847, 0.0], [0.0, 0.0, 60.48]], "symbols": "In Sb Sb In In Sb Sb In In Sb Sb In In Sb Sb In In Sb Sb In In Sb Sb In In Sb Sb In In Sb Sb In In Sb Sb In In Sb Sb In In Sb Sb In In Sb Sb In In Sb Sb In In Sb Sb In In Sb Sb In In Sb Sb In In Sb Sb In In Sb Sb In In Sb Sb In In Sb Sb In In Sb Sb In Cu Se Se Cu Cu Se P Se Se P Se Cu Cu Se Se Cu Cu Se Se Cu Cu Se P Se Se P Se Cu Cu Se Se Cu Cu Se Se Cu Cu Se P Se Se P Se Cu Cu Se Se Cu Cu Se Se Cu Cu Se P Se Se P Se Cu Cu Se Se Cu Cu Se Se Cu Cu Se P Se Se P Se Cu Cu Se Se Cu Cu Se Se Cu Cu Se P Se Se P Se Cu Cu Se Se Cu Cu Se Se Cu Cu Se P Se Se P Se Cu Cu Se Se Cu Cu Se Se Cu Cu Se P Se Se P Se Cu Cu Se Se Cu Cu Se Se Cu Cu Se P Se Se P Se Cu Cu Se Se Cu Cu Se Se Cu Cu Se P Se Se P Se Cu Cu Se Se Cu", "substrate_atoms": 84, "positions_from_the_learned_potential_A": [[-2.29, 6.9, 7.09], [-0.36, 2.31, 7.07], [0.4, 6.92, 7.07], [-13.84, 13.85, 8.76], [0.0, 4.61, 8.76], [2.31, 4.6, 10.42], [-2.3, 4.63, 10.42], [-2.31, 6.92, 12.03], [-2.31, 2.31, 12.03], [0.0, 2.31, 13.66], [0.0, 6.92, 13.66], [-13.85, 13.85, 15.3], [0.0, 4.62, 15.3], [2.31, 4.62, 16.93], [-2.31, 4.62, 16.93], [2.31, 2.31, 18.56], [2.31, 6.92, 18.56], [-0.0, 2.31, 20.19], [0.0, 6.92, 20.19], [-13.85, 13.85, 21.82], [0.0, 4.62, 21.82], [2.32, 4.73, 23.48], [-2.28, 4.57, 23.48], [2.35, 2.47, 25.16], [-2.33, 2.35, 25.27], [0.18, 2.1, 26.97], [0.0, 7.38, 26.94], [0.15, 4.79, 27.91], [-6.9, 11.52, 7.09], [-4.98, 6.92, 7.07], [-4.21, 11.54, 7.07], [-4.61, 4.61, 8.76], [-4.61, 9.23, 8.76], [-2.3, 9.22, 10.42], [-6.92, 9.24, 10.42], [-6.92, 11.54, 12.03], [-6.92, 6.92, 12.03], [-4.62, 6.92, 13.66], [-4.62, 11.54, 13.66], [-0.0, 9.23, 15.3], [-4.62, 9.23, 15.3], [-2.31, 9.23, 16.93], [-6.92, 9.23, 16.93], [-2.31, 6.92, 18.56], [-2.31, 11.54, 18.56], [-4.62, 6.92, 20.19], [-4.62, 11.54, 20.19], [-0.0, 9.23, 21.82], [-4.62, 9.23, 21.82], [-2.35, 9.04, 23.42], [-6.93, 9.25, 23.39], [-2.25, 6.78, 25.25], [-2.56, 11.46, 24.83], [-4.94, 6.31, 26.5], [-4.74, 11.79, 26.61], [-4.82, 9.06, 26.69], [-11.52, 16.13, 7.09], [-9.59, 11.54, 7.07], [-8.83, 16.15, 7.07], [-9.23, 9.23, 8.76], [-9.23, 13.84, 8.76], [-6.92, 13.83, 10.42], [-11.53, 13.86, 10.42], [-11.54, 16.15, 12.03], [-11.54, 11.54, 12.03], [-9.23, 11.54, 13.66], [-9.23, 16.15, 13.66], [-9.23, 9.23, 15.3], [-9.23, 13.85, 15.3], [-6.92, 13.85, 16.93], [-11.54, 13.85, 16.93], [-6.92, 11.54, 18.56], [-6.92, 16.15, 18.56], [-9.23, 11.54, 20.19], [-9.23, 16.15, 20.19], [-9.23, 9.23, 21.82], [-9.23, 13.85, 21.82], [-6.93, 13.88, 23.41], [-11.51, 13.98, 23.46], [-7.1, 11.57, 25.03], [-11.4, 11.61, 24.98], [-9.26, 11.14, 26.77], [-9.03, 16.52, 26.65], [-9.38, 13.85, 27.24], [-6.06, 11.26, 52.61], [-4.84, 13.1, 53.41], [-5.4, 9.02, 52.91], [-7.42, 7.97, 52.39], [-1.61, 6.96, 51.26], [-0.26, 8.56, 52.25], [-9.82, 9.97, 51.79], [-8.29, 11.69, 52.06], [-2.84, 10.77, 50.93], [-4.52, 9.24, 50.87], [-3.71, 7.2, 50.34], [-5.26, 5.4, 50.43], [-7.01, 11.89, 50.0], [-5.27, 13.55, 49.75], [-6.09, 9.74, 49.32], [-7.72, 7.95, 49.34], [-2.51, 7.34, 48.29], [-0.86, 9.06, 48.31], [-8.46, 12.11, 47.95], [-10.21, 10.49, 47.95], [-4.89, 9.8, 47.23], [-3.23, 11.5, 47.1], [-5.82, 5.97, 46.69], [-4.22, 7.59, 46.63], [-5.82, 13.81, 45.96], [-7.44, 12.2, 45.91], [-6.51, 10.19, 45.5], [-8.22, 8.51, 45.38], [-2.91, 7.8, 44.64], [-1.31, 9.56, 44.65], [-2.05, 5.62, 44.3], [-3.77, 3.93, 44.26], [-5.54, 10.31, 43.3], [-3.84, 12.04, 43.26], [-4.52, 8.16, 42.91], [-6.27, 6.55, 42.91], [-7.87, 12.78, 42.19], [-6.21, 14.48, 42.06], [-8.8, 8.95, 41.65], [-7.2, 10.57, 41.59], [-1.87, 9.87, 40.92], [-3.49, 8.26, 40.87], [-2.57, 6.24, 40.46], [-4.28, 4.57, 40.33], [-5.89, 10.78, 39.6], [-4.29, 12.54, 39.61], [-5.03, 8.6, 39.26], [-6.75, 6.91, 39.22], [-1.6, 6.37, 38.26], [0.11, 8.09, 38.22], [-7.5, 11.14, 37.86], [-9.25, 9.53, 37.87], [-3.93, 8.83, 37.15], [-2.27, 10.54, 37.02], [-4.86, 5.01, 36.61], [-3.25, 6.63, 36.55], [-4.85, 12.85, 35.88], [-6.47, 11.24, 35.83], [-5.55, 9.22, 35.42], [-7.26, 7.55, 35.29], [-1.94, 6.84, 34.56], [-0.34, 8.6, 34.57], [-8.01, 11.59, 34.22], [-9.72, 9.93, 34.22], [-4.49, 9.42, 33.2], [-2.7, 11.06, 33.19], [-3.46, 7.26, 32.8], [-5.11, 5.53, 32.69], [-6.95, 11.83, 32.11], [-5.2, 13.45, 32.1], [-7.74, 8.0, 31.61], [-6.17, 9.68, 31.49], [-0.79, 9.08, 30.56], [-2.31, 7.38, 30.83], [-1.46, 5.27, 30.4], [-3.22, 3.89, 31.0], [-4.49, 9.77, 29.83], [-3.38, 11.82, 29.5], [-3.73, 7.65, 29.14], [-5.8, 6.4, 29.04], [0.86, 4.34, 52.61], [2.08, 6.18, 53.41], [1.52, 2.1, 52.91], [-0.49, 1.05, 52.39], [-8.53, 13.88, 51.26], [-7.18, 15.49, 52.25], [-2.89, 3.05, 51.79], [-1.37, 4.77, 52.06], [-9.76, 17.7, 50.93], [-11.45, 16.16, 50.87], [-10.63, 14.13, 50.34], [-12.18, 12.32, 50.43], [-0.08, 4.97, 50.0], [1.65, 6.63, 49.75], [0.84, 2.81, 49.32], [-0.79, 1.02, 49.34], [-9.43, 14.26, 48.29], [-7.78, 15.98, 48.31], [-1.54, 5.18, 47.95], [-3.29, 3.57, 47.95], [2.03, 2.87, 47.23], [3.69, 4.58, 47.1], [-12.74, 12.9, 46.69], [-11.14, 14.52, 46.63], [1.11, 6.89, 45.96], [-0.51, 5.28, 45.91], [0.41, 3.26, 45.5], [-1.3, 1.59, 45.38], [-9.83, 14.73, 44.64], [-8.23, 16.49, 44.65], [-8.97, 12.54, 44.3], [-10.7, 10.86, 44.26], [1.38, 3.39, 43.3], [3.09, 5.11, 43.26], [-11.44, 15.09, 42.91], [-13.19, 13.47, 42.91], [-0.95, 5.85, 42.19], [0.71, 7.56, 42.06], [-1.88, 2.03, 41.65], [-0.27, 3.65, 41.59], [-8.8, 16.79, 40.92], [-10.42, 15.18, 40.87], [-9.49, 13.17, 40.46], [-11.2, 11.49, 40.33], [1.03, 3.86, 39.6], [2.64, 5.62, 39.61], [-11.95, 15.52, 39.26], [-13.68, 13.84, 39.22], [-8.52, 13.29, 38.26], [-6.82, 15.02, 38.22], [-0.57, 4.22, 37.86], [-2.33, 2.6, 37.87], [-10.85, 15.76, 37.15], [-9.19, 17.46, 37.02], [-11.78, 11.93, 36.61], [-10.18, 13.55, 36.55], [2.07, 5.93, 35.88], [0.45, 4.32, 35.83], [1.37, 2.3, 35.42], [-0.33, 0.62, 35.29], [-8.87, 13.76, 34.56], [-7.27, 15.52, 34.57], [-1.09, 4.66, 34.24], [-2.8, 3.01, 34.25], [2.26, 2.43, 33.18], [4.04, 4.07, 33.18], [-10.55, 14.1, 32.86], [-12.23, 12.39, 32.68], [0.03, 4.68, 32.17], [1.6, 6.5, 32.15], [3.53, 5.55, 31.57], [0.6, 2.51, 31.41], [-7.97, 15.83, 30.61], [-9.58, 14.16, 30.83], [-8.58, 12.23, 30.39], [-10.32, 10.78, 30.94], [1.54, 2.75, 29.21], [3.13, 4.66, 29.52], [-11.24, 14.37, 29.2], [-8.62, 17.5, 29.0]], "relaxed_positions_A": [[-2.29, 6.9, 7.09], [-0.36, 2.31, 7.07], [0.4, 6.92, 7.07], [-13.84, 13.85, 8.76], [0.0, 4.61, 8.76], [2.31, 4.6, 10.42], [-2.3, 4.63, 10.42], [-2.31, 6.92, 12.03], [-2.31, 2.31, 12.03], [0.0, 2.31, 13.66], [0.0, 6.92, 13.66], [-13.85, 13.85, 15.3], [0.0, 4.62, 15.3], [2.31, 4.62, 16.93], [-2.31, 4.62, 16.93], [2.31, 2.31, 18.56], [2.31, 6.92, 18.56], [0.0, 2.31, 20.19], [0.0, 6.92, 20.19], [-13.85, 13.85, 21.82], [0.0, 4.62, 21.82], [2.32, 4.73, 23.5], [-2.28, 4.58, 23.5], [2.36, 2.46, 25.16], [-2.34, 2.36, 25.29], [0.2, 2.09, 27.0], [-0.01, 7.4, 26.99], [0.15, 4.78, 27.86], [-6.9, 11.52, 7.09], [-4.98, 6.92, 7.07], [-4.21, 11.54, 7.07], [-4.61, 4.61, 8.76], [-4.61, 9.23, 8.76], [-2.3, 9.22, 10.42], [-6.92, 9.24, 10.42], [-6.92, 11.54, 12.03], [-6.92, 6.92, 12.03], [-4.62, 6.92, 13.66], [-4.62, 11.54, 13.66], [0.0, 9.23, 15.3], [-4.62, 9.23, 15.3], [-2.31, 9.23, 16.93], [-6.92, 9.23, 16.93], [-2.31, 6.92, 18.56], [-2.31, 11.54, 18.56], [-4.62, 6.92, 20.19], [-4.62, 11.54, 20.19], [0.0, 9.23, 21.82], [-4.62, 9.23, 21.82], [-2.34, 9.05, 23.43], [-6.93, 9.25, 23.38], [-2.26, 6.8, 25.24], [-2.58, 11.47, 24.82], [-4.95, 6.37, 26.49], [-4.76, 11.84, 26.62], [-4.85, 9.12, 26.8], [-11.52, 16.13, 7.09], [-9.59, 11.54, 7.07], [-8.83, 16.15, 7.07], [-9.23, 9.23, 8.76], [-9.23, 13.84, 8.76], [-6.92, 13.83, 10.42], [-11.53, 13.86, 10.42], [-11.54, 16.15, 12.03], [-11.54, 11.54, 12.03], [-9.23, 11.54, 13.66], [-9.23, 16.15, 13.66], [-9.23, 9.23, 15.3], [-9.23, 13.85, 15.3], [-6.92, 13.85, 16.93], [-11.54, 13.85, 16.93], [-6.92, 11.54, 18.56], [-6.92, 16.15, 18.56], [-9.23, 11.54, 20.19], [-9.23, 16.15, 20.19], [-9.23, 9.23, 21.82], [-9.23, 13.85, 21.82], [-6.94, 13.87, 23.41], [-11.51, 13.98, 23.46], [-7.12, 11.56, 25.02], [-11.39, 11.6, 24.97], [-9.27, 11.1, 26.8], [-9.02, 16.49, 26.66], [-9.33, 13.81, 27.26], [-6.07, 11.25, 52.64], [-4.84, 13.09, 53.44], [-5.4, 9.01, 52.93], [-7.42, 7.96, 52.41], [-1.61, 6.95, 51.28], [-0.26, 8.55, 52.27], [-9.82, 9.96, 51.81], [-8.29, 11.68, 52.08], [-2.84, 10.76, 50.95], [-4.53, 9.23, 50.9], [-3.71, 7.19, 50.36], [-5.26, 5.39, 50.46], [-7.01, 11.88, 50.03], [-5.27, 13.54, 49.77], [-6.09, 9.72, 49.34], [-7.72, 7.93, 49.37], [-2.51, 7.33, 48.31], [-0.86, 9.04, 48.33], [-8.46, 12.09, 47.97], [-10.22, 10.48, 47.98], [-4.9, 9.78, 47.26], [-3.23, 11.49, 47.12], [-5.82, 5.96, 46.71], [-4.22, 7.58, 46.66], [-5.82, 13.8, 45.99], [-7.44, 12.19, 45.94], [-6.52, 10.17, 45.53], [-8.22, 8.5, 45.4], [-2.91, 7.79, 44.67], [-1.31, 9.55, 44.68], [-2.05, 5.61, 44.32], [-3.78, 3.92, 44.28], [-5.54, 10.3, 43.32], [-3.84, 12.02, 43.29], [-4.52, 8.15, 42.93], [-6.27, 6.53, 42.93], [-7.88, 12.76, 42.21], [-6.21, 14.47, 42.08], [-8.8, 8.94, 41.67], [-7.2, 10.56, 41.61], [-1.87, 9.86, 40.94], [-3.5, 8.25, 40.89], [-2.57, 6.23, 40.48], [-4.28, 4.55, 40.36], [-5.89, 10.77, 39.62], [-4.29, 12.53, 39.63], [-5.03, 8.59, 39.28], [-6.76, 6.9, 39.24], [-1.6, 6.35, 38.28], [0.11, 8.08, 38.24], [-7.5, 11.13, 37.89], [-9.25, 9.51, 37.89], [-3.93, 8.82, 37.17], [-2.27, 10.52, 37.04], [-4.86, 5.0, 36.63], [-3.25, 6.62, 36.57], [-4.85, 12.84, 35.9], [-6.47, 11.23, 35.85], [-5.55, 9.21, 35.44], [-7.26, 7.53, 35.31], [-1.95, 6.82, 34.58], [-0.34, 8.58, 34.59], [-8.0, 11.58, 34.23], [-9.72, 9.91, 34.24], [-4.5, 9.44, 33.22], [-2.7, 11.05, 33.22], [-3.47, 7.27, 32.85], [-5.11, 5.53, 32.71], [-6.92, 11.81, 32.13], [-5.2, 13.45, 32.11], [-7.73, 7.99, 31.63], [-6.16, 9.66, 31.49], [-0.81, 9.08, 30.6], [-2.31, 7.36, 30.88], [-1.47, 5.26, 30.44], [-3.24, 3.88, 31.0], [-4.48, 9.75, 29.79], [-3.37, 11.81, 29.52], [-3.74, 7.6, 29.16], [-5.81, 6.36, 29.01], [0.86, 4.33, 52.64], [2.08, 6.17, 53.44], [1.52, 2.09, 52.93], [-0.49, 1.04, 52.41], [-8.53, 13.87, 51.28], [-7.18, 15.47, 52.27], [-2.89, 3.04, 51.81], [-1.37, 4.75, 52.08], [-9.76, 17.68, 50.95], [-11.45, 16.15, 50.9], [-10.63, 14.11, 50.36], [-12.19, 12.31, 50.46], [-0.08, 4.96, 50.03], [1.65, 6.62, 49.77], [0.83, 2.8, 49.34], [-0.8, 1.01, 49.37], [-9.43, 14.25, 48.31], [-7.78, 15.97, 48.33], [-1.54, 5.17, 47.97], [-3.29, 3.55, 47.98], [2.03, 2.86, 47.26], [3.69, 4.56, 47.12], [-12.75, 12.88, 46.71], [-11.14, 14.51, 46.66], [1.11, 6.88, 45.99], [-0.52, 5.27, 45.94], [0.41, 3.25, 45.53], [-1.3, 1.57, 45.4], [-9.83, 14.71, 44.67], [-8.23, 16.47, 44.68], [-8.97, 12.53, 44.32], [-10.7, 10.84, 44.28], [1.38, 3.37, 43.32], [3.09, 5.1, 43.29], [-11.44, 15.07, 42.93], [-13.2, 13.46, 42.93], [-0.95, 5.84, 42.21], [0.71, 7.54, 42.08], [-1.88, 2.02, 41.67], [-0.27, 3.64, 41.61], [-8.8, 16.78, 40.94], [-10.42, 15.17, 40.89], [-9.5, 13.15, 40.48], [-11.2, 11.48, 40.36], [1.03, 3.85, 39.62], [2.64, 5.6, 39.63], [-11.95, 15.51, 39.28], [-13.68, 13.82, 39.24], [-8.52, 13.28, 38.28], [-6.82, 15.0, 38.24], [-0.58, 4.21, 37.89], [-2.33, 2.59, 37.89], [-10.85, 15.74, 37.17], [-9.19, 17.45, 37.04], [-11.78, 11.92, 36.63], [-10.18, 13.54, 36.57], [2.07, 5.91, 35.9], [0.45, 4.3, 35.85], [1.37, 2.29, 35.44], [-0.34, 0.61, 35.31], [-8.87, 13.75, 34.58], [-7.27, 15.51, 34.59], [-1.1, 4.65, 34.26], [-2.81, 2.99, 34.27], [2.26, 2.42, 33.19], [4.03, 4.06, 33.2], [-10.56, 14.09, 32.89], [-12.23, 12.37, 32.68], [0.03, 4.67, 32.2], [1.57, 6.51, 32.17], [3.53, 5.56, 31.6], [0.6, 2.49, 31.43], [-7.97, 15.83, 30.61], [-9.58, 14.14, 30.85], [-8.56, 12.22, 30.43], [-10.33, 10.77, 30.93], [1.56, 2.81, 29.22], [3.15, 4.67, 29.55], [-11.23, 14.4, 29.24], [-8.6, 17.51, 28.97]], "largest_force_eV_per_A": 0.039}, "notes_on_the_results": {"warnings": ["InSb's bare levels, and so the dipole, are those of its partly filled plane, and may be far from a real surface's. So may the line-up, where the crystals hardly bond.", "r²SCAN inverts InSb's bands, at least with spin–orbit coupling, so its shifts are those of its p and s levels at Γ, which were told apart once beforehand. Its edges are less sure for that.", "The joined cell has rearranged, moving an atom of In in InSb by 1.6 Å, and another search could end elsewhere.", "Alone, the slab of InSb has rearranged, moving an atom of In by 1.4 Å, much as in the joined cell. Its bare levels are that slab's, and the work is measured against it."]}, "run_times": ["structure search with the learned potential PET-MAD and D3 (244 atoms): 448 s on 16 vCPUs (AMD EPYC).", "r²SCAN+rVV10 potentials and edges of a bulk crystal in our DFT code, 2 runs (2 to 16 atoms): 5 to 9 s each on 16 vCPUs (AMD EPYC).", "HSE06 band edges of a bulk crystal in our DFT code, 2 runs (2 to 16 atoms): 6 to 11 s each on 16 vCPUs (AMD EPYC).", "r²SCAN+rVV10 relaxation of a slab in our DFT code, 2 runs (244 atoms): 662 to 1,271 s each on 60 vCPUs (AMD EPYC).", "r²SCAN+rVV10 single point of a slab in our DFT code, 2 runs (244 atoms): 419 to 507 s each on 60 vCPUs (AMD EPYC).", "r²SCAN+rVV10 relaxation of a slab in our DFT code, 3 runs (84 to 160 atoms): 246 to 838 s each on 16 vCPUs (AMD EPYC, Intel Xeon).", "r²SCAN+rVV10 single point of a slab in our DFT code, 3 runs (84 to 160 atoms): 84 to 446 s each on 16 vCPUs (AMD EPYC, Intel Xeon)."]}